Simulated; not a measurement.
{"series": "Light impurities in Ni₃Si, at Si vacancies", "what_changes": "the guest", "about": "These values are gathered from the members' own records, and the series may have further members that aren't given here. A pair of members is compared in the methods that have both. The methods disagree on it if two put it in opposite orders, each by more than any stated margin, and it's otherwise too close to tell if one is within that margin. Signs are counted likewise. A percentage is null where the mean size is within the margin. Agreement between methods doesn't show that they're right.", "quantities": [{"quantity": "the static solution energy from the guest's element, with the removed atom going to its own pure element, in eV", "methods_and_checks": ["Calculated in VASP, in an ideal crystal, at r²SCAN's structures, which began from learned potentials' searches. The other methods are single points. We found no sound measurement for this sort of guest and host, so these values are unchecked."], "members": [{"member": "H", "note": "The guest's element is taken as H₂ gas. Its own record lists a doubt.", "PBEsol": 3.44, "RPBE": 3.12}, {"member": "He", "note": "The guest's element is taken as He gas. Its own record lists a doubt.", "r²SCAN": 5.32, "r²SCAN+rVV10": 5.47, "PBEsol": 5.65, "RPBE": 5.02}, {"member": "B", "note": "The guest's element is taken as α-rhombohedral B. Its own record lists a doubt.", "r²SCAN": 2.44, "r²SCAN+rVV10": 2.48, "PBEsol": 2.58, "RPBE": 2.36}, {"member": "C", "note": "The guest's element is taken as diamond, which is not its standard state. Its own record lists a doubt.", "r²SCAN": 4.39, "r²SCAN+rVV10": 4.51, "PBEsol": 4.65, "RPBE": 4.12}, {"member": "N", "note": "The guest's element is taken as N₂ gas. Its own record lists a doubt.", "r²SCAN": 4.55, "r²SCAN+rVV10": 4.61, "PBEsol": 4.72, "RPBE": 4.56}, {"member": "O", "note": "The guest's element is taken as O₂ gas. Its own record lists a doubt.", "PBEsol": 3.59, "RPBE": 3.36}, {"member": "F", "note": "The guest's element is taken as F₂ gas. Its own record lists a doubt.", "r²SCAN": 2.5, "r²SCAN+rVV10": 2.55, "PBEsol": 3.12, "RPBE": 2.6}, {"member": "P", "note": "The guest's element is taken as P₂ gas, which is not its standard state. Its own record lists a doubt.", "r²SCAN": -0.31, "r²SCAN+rVV10": -0.48, "PBEsol": -0.53, "RPBE": 0.03}, {"member": "S", "note": "The guest's element is taken as S₂ gas, which is not its standard state. Its own record lists a doubt.", "r²SCAN": 1.86, "r²SCAN+rVV10": 1.7, "PBEsol": 1.57, "RPBE": 2.03}, {"member": "Cl", "note": "The guest's element is taken as Cl₂ gas. Its own record lists a doubt.", "r²SCAN": 4.54, "r²SCAN+rVV10": 4.45, "PBEsol": 4.56, "RPBE": 4.56}, {"member": "Ar", "note": "The guest's element is taken as Ar gas. In the lowest interstitial at least one of the host's atoms has left its own site, which may take a high barrier. The values assume that such an atom stays near, though it may go off altogether and leave the guest with a vacancy. By the quicker settings, the guest in the undisturbed crystal lies about 0.8 eV higher, and would have a higher solution energy, a stronger binding to vacancies and perhaps a lower barrier, by up to that much. Its own record lists a doubt.", "r²SCAN": 8.97, "r²SCAN+rVV10": 8.93, "PBEsol": 8.94, "RPBE": 8.74}, {"member": "Br", "note": "The guest's element is taken as Br₂ gas, which is not its standard state. Its own record lists a doubt.", "r²SCAN": 4.83, "r²SCAN+rVV10": 4.71, "PBEsol": 4.57, "RPBE": 4.76}, {"member": "I", "note": "The guest's element is taken as I₂ gas, which is not its standard state. In the lowest interstitial at least one of the host's atoms has left its own site, which may take a high barrier. The values assume that such an atom stays near, though it may go off altogether and leave the guest with a vacancy. Its own record lists a doubt.", "r²SCAN": 4.64, "r²SCAN+rVV10": 4.45, "PBEsol": 4.15, "RPBE": 4.54}]}, {"quantity": "the static binding energy of an interstitial guest to the vacancy, positive where they attract, in eV", "methods_and_checks": ["Calculated in VASP, in an ideal crystal, at r²SCAN's structures, which began from learned potentials' searches. The other methods are single points. We found no sound measurement for this sort of guest and host, so these values are unchecked."], "members": [{"member": "H", "note": "Its own record lists a doubt.", "PBEsol": 0.33, "RPBE": 0.29}, {"member": "He", "note": "Its own record lists a doubt.", "r²SCAN": 3.52, "r²SCAN+rVV10": 3.57, "PBEsol": 3.43, "RPBE": 3.39}, {"member": "B", "note": "Its own record lists a doubt.", "r²SCAN": 2.2, "r²SCAN+rVV10": 2.36, "PBEsol": 2.31, "RPBE": 1.78}, {"member": "C", "note": "Its own record lists a doubt.", "r²SCAN": 0.86, "r²SCAN+rVV10": 0.95, "PBEsol": 0.82, "RPBE": 0.62}, {"member": "N", "note": "Its own record lists a doubt.", "r²SCAN": 1.14, "r²SCAN+rVV10": 1.15, "PBEsol": 1.02, "RPBE": 1.04}, {"member": "O", "note": "Its own record lists a doubt.", "PBEsol": 1.58, "RPBE": 1.28}, {"member": "F", "note": "Its own record lists a doubt.", "r²SCAN": 2.93, "r²SCAN+rVV10": 3.03, "PBEsol": 2.95, "RPBE": 2.68}, {"member": "P", "note": "Its own record lists a doubt.", "r²SCAN": 6.01, "r²SCAN+rVV10": 6.27, "PBEsol": 6.29, "RPBE": 5.12}, {"member": "S", "note": "Its own record lists a doubt.", "r²SCAN": 5.46, "r²SCAN+rVV10": 5.7, "PBEsol": 5.65, "RPBE": 4.63}, {"member": "Cl", "note": "Its own record lists a doubt.", "r²SCAN": 5.74, "r²SCAN+rVV10": 5.96, "PBEsol": 5.74, "RPBE": 4.96}, {"member": "Ar", "note": "In the lowest interstitial at least one of the host's atoms has left its own site, which may take a high barrier. The values assume that such an atom stays near, though it may go off altogether and leave the guest with a vacancy. By the quicker settings, the guest in the undisturbed crystal lies about 0.8 eV higher, and would have a higher solution energy, a stronger binding to vacancies and perhaps a lower barrier, by up to that much. Its own record lists a doubt.", "r²SCAN": 6.57, "r²SCAN+rVV10": 6.8, "PBEsol": 6.75, "RPBE": 5.78}, {"member": "Br", "note": "Its own record lists a doubt.", "r²SCAN": 6.63, "r²SCAN+rVV10": 6.88, "PBEsol": 6.89, "RPBE": 5.81}, {"member": "I", "note": "In the lowest interstitial at least one of the host's atoms has left its own site, which may take a high barrier. The values assume that such an atom stays near, though it may go off altogether and leave the guest with a vacancy. Its own record lists a doubt.", "r²SCAN": 6.95, "r²SCAN+rVV10": 7.21, "PBEsol": 7.25, "RPBE": 6.01}]}]}